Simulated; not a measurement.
{"subject": "Segregation of F to the Σ17 (530)[001] symmetric tilt boundary of W (bcc)", "series": ["Guests at the Σ17 (530)[001] symmetric tilt boundary of W (bcc), in which the guest changes", "F at the grain boundaries of W (bcc), in which the boundary changes", "F at the Σ17 (530)[001] symmetric tilt boundary of bcc metals, in which the host changes"], "method": "Plane-wave PAW r²SCAN, at a cutoff of 570 eV, with no spin–orbit coupling, zero-point energy or entropy. The periodic cell has 144 sites and one guest for every 0.88 nm² of the boundary, 9.5 Å from its images. Its size is fixed, and its second boundary, whose atoms are held, is 13.3 Å away. The learned potential PET-MAD proposed forms at the boundary from 74 starts. r²SCAN relaxed 8 of those forms, mostly the likeliest to be lowest. The perfect crystal, in a cell of 128 sites, was searched likewise. The starts had the guest both on sites and in holes, and an atom that it replaces goes to the perfect crystal. A guest beside a vacancy wasn't tried, and a large one may lie lower there. Relaxations ran to 0.015 eV/Å, looser than the program's default, on 4 k-points with a Gaussian smearing of 0.25 eV. Each energy is a single point on 25 k-points, at a smearing of 0.15 eV, with a search for lower electronic states, extrapolated to no smearing. In those the program solves a few k-points and interpolates to the rest, which isn't its default, and the search's trials take a coarser mesh. The other cells' meshes are about as dense. The other methods are such single points on r²SCAN's lowest structures, scaled to their own volume of W: PBEsol (510 eV, lengths × 0.9952) and RPBE (510 eV, lengths × 1.0091). Neighbours are an element's atoms up to 1.25 times as far as its nearest. A segregation energy is a form's energy less that of the guest's lowest form in the perfect crystal, so a negative one means that the boundary binds it. Whether the guest would dissolve or precipitate isn't tested.", "known_errors": "In our tests on 14 cases in metals, twice the area moved the lowest segregation energy by 0.04 eV on average (6% of the mean size, and at most 0.20 eV), and the change in the work of separation by 0.05 eV on average (5% of the mean size, and at most 0.39 eV). Harder searches on other potentials found a form over 0.05 eV lower, in the bulk or at the boundary, in none of 40 random cases, and on the faces in 1 of 40.", "lab_check": "This sort missed its lab check, of segregation energies in metals. Differences between guests' enthalpies in one metal were off by 0.43 eV, or 139% of their measured size. The median of three of our higher-energy boundaries stood for a polycrystal. Ours is the lowest site's energy at 0 K, while a measurement is made hot, and averages over many sites.", "clean_boundary": {"method": "r²SCAN", "crystal": "bcc", "sigma": 17, "disorientation_deg": 28.07, "energy_J_m2": 2.791, "excess_volume_A": 0.29, "work_of_separation_J_m2": 5.08, "roomiest_hole_radius_A": 2.07, "roomiest_hole_radius_in_the_bulk_A": 1.77, "repeat_in_coincidence_cells": 1, "found_by": "A search of 1,990 trials on interatomic potentials, ranked by the learned PET-MAD, varied the grains' slide, the boundary's number of atoms and its repeat, at the crystal's composition. r²SCAN relaxed the lowest candidates, and this is the lowest of those that ended soundly, or the simplest that ties with it. Another form lies within 3% of its energy."}, "in_the_perfect_crystal": [{"form": "in place of W", "r²SCAN": {"site_without_the_guest": {"neighbours": "14 W at a mean 2.92 Å", "Voronoi_volume_A3": 15.9}, "guest_off_that_site_A": 1.06, "guest_to_neighbours_A": {"W": [2.19, 2.34, 2.34, 2.34, 2.34]}, "guest_Voronoi_volume_A3": 14.9, "largest_move_of_the_host_A": 0.08, "guest_Bader_charge_e": -0.79}}, {"form": "interstitial", "r²SCAN": {"nearest_site_of_the_clean_cell_A": 1.77, "guest_to_neighbours_A": {"W": [2.01, 2.01, 2.02, 2.02]}, "guest_Voronoi_volume_A3": 10.8, "largest_move_of_the_host_A": 0.25, "guest_Bader_charge_e": -0.84, "above_the_lowest_eV": 0.59}}], "at_the_boundary": [{"form": "in place of W, 0.6 Å from the plane", "such_places_per_nm2": 6.83, "r²SCAN": {"site_without_the_guest": {"neighbours": "8 W at a mean 2.75 Å", "Voronoi_volume_A3": 16.5}, "guest_off_that_site_A": 0.91, "guest_to_neighbours_A": {"W": [2.2, 2.22, 2.33, 2.43]}, "guest_Voronoi_volume_A3": 15.6, "largest_move_of_the_host_A": 0.28, "guest_Bader_charge_e": -0.81, "segregation_energy_eV": -3.1}}, {"form": "interstitial, 0.9 Å from the plane", "such_places_per_nm2": 6.83, "r²SCAN": {"nearest_site_of_the_clean_cell_A": 1.37, "guest_to_neighbours_A": {"W": [2.14, 2.15, 2.17, 2.34]}, "guest_Voronoi_volume_A3": 14.1, "largest_move_of_the_host_A": 0.95, "guest_Bader_charge_e": -0.82, "segregation_energy_eV": -3.06}}, {"form": "interstitial, 0.2 Å from the plane", "such_places_per_nm2": 6.83, "r²SCAN": {"nearest_site_of_the_clean_cell_A": 1.61, "guest_to_neighbours_A": {"W": [2.15, 2.15, 2.16, 2.34]}, "guest_Voronoi_volume_A3": 14.1, "largest_move_of_the_host_A": 0.96, "guest_Bader_charge_e": -0.82, "segregation_energy_eV": -3.03}}, {"form": "interstitial, 0.4 Å from the plane", "such_places_per_nm2": 6.83, "r²SCAN": {"nearest_site_of_the_clean_cell_A": 1.55, "guest_to_neighbours_A": {"W": [2.18, 2.2, 2.21, 2.23]}, "guest_Voronoi_volume_A3": 14.0, "largest_move_of_the_host_A": 1.01, "guest_Bader_charge_e": -0.81, "segregation_energy_eV": -2.95}}, {"form": "interstitial, on the plane", "such_places_per_nm2": 6.83, "r²SCAN": {"nearest_site_of_the_clean_cell_A": 1.74, "guest_to_neighbours_A": {"W": [2.08, 2.19, 2.22, 2.27, 2.56]}, "guest_Voronoi_volume_A3": 13.0, "largest_move_of_the_host_A": 0.39, "guest_Bader_charge_e": -0.83, "segregation_energy_eV": -2.87}}, {"form": "interstitial, 2.0 Å from the plane", "such_places_per_nm2": 6.83, "r²SCAN": {"nearest_site_of_the_clean_cell_A": 1.21, "guest_to_neighbours_A": {"W": [2.13, 2.15, 2.18, 2.41, 2.6]}, "guest_Voronoi_volume_A3": 14.1, "largest_move_of_the_host_A": 1.22, "guest_Bader_charge_e": -0.82, "segregation_energy_eV": -2.79}}], "lowest_form": {"segregation_energy_eV": {"r²SCAN": -3.1, "PBEsol": -2.83, "RPBE": -2.79}, "agreement": "The methods agree on the sign. In r²SCAN, PBEsol and RPBE the boundary binds the guest. They span 0.31 eV, or 10% of the largest."}, "cohesion": {"method": "The cell is parted at the weakest cut that was found for the clean boundary (others may be as weak) by 13 Å of vacuum, with a dipole correction, and relaxed. The change in the work of separation is the guest's energy on the faces less that in its lowest form at the boundary (Rice and Wang's measure), so a positive one strengthens it and a negative one embrittles it. This is ideal brittle parting, with no plasticity, and it matters only as far as the guest gathers there. r²SCAN relaxed 4 of the potential's forms on the faces.", "lab_check": "This sort passed its lab check, of the sign of a guest's effect on cohesion in metals. Most of those measurements are loose, and the size of the change is unchecked.", "doubts": ["Some of these results are doubtful; see the notes after them."], "with_the_guest_in_its_lowest_form_on_or_just_under_either_face": {"form": "added, 1.8 Å beyond the outermost plane of a face", "r²SCAN": {"guest_to_neighbours_A": {"W": [1.88]}, "largest_move_of_the_host_A": 0.15, "guest_Bader_charge_e": -0.68, "change_in_work_function_eV": 0.4, "segregation_energy_eV": -7.1}, "change_in_work_of_separation_eV_per_guest": {"r²SCAN": -4.0, "PBEsol": -4.02, "RPBE": -4.17}, "at_this_coverage": {"r²SCAN": {"J_m2": -0.73, "percent_of_the_clean_work": -14.4}}, "agreement": "The methods agree on the sign. In r²SCAN, PBEsol and RPBE it lowers the work of this parting, which may not be the easiest. They span 0.17 eV, or 4% of the largest."}, "with_the_guest_left_where_that_cut_finds_it": {"form": "0.9 Å beyond the outermost plane of a face, with one W site left empty on the other face", "r²SCAN": {"site_without_the_guest": {"neighbours": "8 W at a mean 2.87 Å"}, "guest_to_neighbours_A": {"W": [2.12, 2.13]}, "largest_move_of_the_host_A": 0.11, "guest_Bader_charge_e": -0.74, "change_in_work_function_eV": 0.04, "segregation_energy_eV": -6.12}, "change_in_work_of_separation_eV_per_guest": {"r²SCAN": -3.02, "PBEsol": -3.09, "RPBE": -3.14}, "at_this_coverage": {"r²SCAN": {"J_m2": -0.55, "percent_of_the_clean_work": -10.8}}, "agreement": "The methods agree on the sign. In r²SCAN, PBEsol and RPBE it lowers the work of this parting, which may not be the easiest. They span 0.12 eV, or 4% of the largest."}, "notes_on_the_results": {"doubts": ["A form on the faces that relaxed about 0.1 eV lower isn't counted, since in it the guest and another defect lie apart."]}}, "structure": {"about": "The lowest form at the boundary, relaxed in r²SCAN, in Å, from the guest outwards. The boundary is normal to z.", "cell": [[9.507, 0.0, 0.0], [4.753, 9.239, 0.0], [0.0, 0.0, 26.667]], "atoms": "F 0.00 0.00 0.00; W -0.57 1.55 1.45; W 0.51 1.66 -1.38; W -1.20 -0.61 -1.90; W 1.19 -0.76 1.98; W 1.96 -0.56 -2.10; W -1.96 -0.72 2.21; W 2.61 1.50 1.41; W -3.21 -0.95 0.07; W -2.66 1.60 -1.33; W 3.25 -0.94 0.02; W -1.47 -3.11 0.05; W 1.66 -3.15 -0.13; W 0.36 -2.74 -2.45; W -0.39 -2.89 2.54; W 0.95 3.69 1.15; W -1.02 3.79 -1.03; W 0.39 0.00 -4.14; W 3.69 1.63 -1.32; W -0.41 -0.18 4.24; W -3.76 1.53 1.39; W 1.09 1.98 3.68; W -1.14 2.15 -3.59; W -2.24 3.74 1.16; W 2.17 3.84 -1.03; W -2.79 -2.71 -2.47; W 2.01 2.17 -3.60; W -2.06 1.99 3.70; W 2.76 -2.86 2.53; W -4.43 -0.54 -2.08; W -2.74 0.01 -4.13; W 2.71 -0.17 4.22; W -3.55 -2.90 2.57; W -1.18 -2.16 -4.68; W -0.50 4.21 3.22; W 0.45 4.38 -3.09; W 1.16 -2.35 4.77; W 3.57 0.01 -4.17; W 1.98 -2.17 -4.71; W -5.08 -0.70 2.19; W -3.60 -0.16 4.28; W -4.65 -3.21 -0.12; W 4.10 3.74 1.13; W -2.01 -2.36 4.81; W 2.67 4.20 3.23; W 4.27 1.98 3.70; W 0.41 2.73 -5.77; W -0.45 2.53 5.88; W 3.62 4.36 -3.10; W -1.18 0.56 -6.33; W 1.15 0.36 6.42; W 5.33 3.80 -1.02; W 1.98 0.57 -6.34; W 5.19 2.16 -3.61; W -2.01 0.36 6.44; W -4.34 -2.17 -4.70; W 0.41 -4.33 -5.25; W -2.75 2.73 -5.77; W 2.72 2.53 5.88; W -0.45 -4.52 5.36; W -5.98 -2.74 -2.51; W 0.40 -1.61 -6.86; W -0.42 -1.82 6.96; W 3.59 2.73 -5.78; W -2.75 -4.33 -5.25; W -5.19 -2.35 4.80; W -2.77 -1.61 -6.86; W 2.74 -1.82 6.95; W -4.34 0.57 -6.35; W 4.31 0.36 6.44; W 5.84 4.19 3.23; W -3.62 -4.53 5.36; W 3.57 -1.61 -6.87; W -3.60 -1.82 6.96; W -1.17 -3.77 -7.42; W 2.00 -3.78 -7.43; W 0.38 1.13 -8.51; W 1.15 -3.99 7.53; W 6.78 4.36 -3.10; W -0.42 0.90 8.61; W -1.17 3.29 -7.95; W 1.15 3.06 8.06; W 5.89 2.53 5.89; W -2.02 -3.99 7.54; W 1.99 3.29 -7.95; W -2.02 3.06 8.06; W -2.79 1.13 -8.51; W -5.92 -4.34 -5.26; W 2.75 0.89 8.61; W -1.21 -1.07 -9.03; W 3.55 1.13 -8.51; W 1.17 -1.29 9.14; W 1.95 -1.07 -9.04; W -3.59 0.89 8.61; W -4.34 -3.77 -7.43; W -2.00 -1.28 9.14; W 4.32 3.07 8.06; W -6.79 -4.52 5.35; W -5.19 -3.99 7.53; W 5.16 3.29 -7.95; W -4.38 -1.07 -9.04; W 0.45 -3.21 -9.63; W -0.44 -3.45 9.70; W -2.72 -3.21 -9.63; W -5.17 -1.29 9.14; W 2.73 -3.45 9.70; W 0.47 3.83 -10.08; W -0.44 3.58 10.22; W -3.61 -3.45 9.70; W -1.29 1.68 -10.77; W 1.22 1.44 10.82; W 1.88 1.68 -10.77; W -1.95 1.44 10.82; W -2.70 3.83 -10.08; W 0.24 -0.49 -11.12; W 2.73 3.58 10.22; W -0.33 -0.77 11.27; W 3.64 3.83 -10.08; W -2.93 -0.49 -11.12; W 3.41 -0.49 -11.12; W 2.83 -0.77 11.27; W -5.89 -3.21 -9.63; W 4.39 1.44 10.82; W -3.50 -0.77 11.27; W 5.05 1.68 -10.77; W 5.90 3.59 10.22; W -0.95 -2.75 -11.99; W 1.09 -2.94 11.96; W -2.08 -2.94 11.96; W 2.21 -2.75 -11.99; W -0.91 4.26 -12.19; W -4.12 -2.75 -11.99; W 1.03 4.13 12.31; W 2.26 4.26 -12.19; W -2.14 4.13 12.31; W -0.16 1.87 13.18; W 1.47 -0.36 -13.29; W -5.25 -2.94 11.96; W -1.70 -0.36 -13.29; W 4.20 4.13 12.31; W 3.01 1.87 13.18; W -3.33 1.87 13.18; W 5.43 4.26 -12.19; W -4.87 -0.36 -13.29"}, "run_times": ["relaxations with the learned potential PET-MAD, which propose the guest's sites, 4 runs (128 to 144 atoms): 52 to 467 s each on 16 vCPUs (AMD EPYC, Intel Xeon).", "r²SCAN relaxation, 4 runs (128 to 129 atoms): 159 to 517 s each on 8 vCPUs (AMD EPYC).", "r²SCAN single point, with a search for lower electronic states, in the DFT code (128 atoms): 39 s on one H200.", "r²SCAN single point, with a search for lower electronic states, in the DFT code, 9 runs (128 to 145 atoms): 396 to 3,788 s each on 16 vCPUs (AMD EPYC, AMD EPYC 9755, Intel Xeon).", "PBEsol stresses of the perfect crystal, for its lattice, in the DFT code (1 atoms): 4 s on 16 vCPUs (AMD EPYC).", "PBEsol single point, with a search for lower electronic states, in the DFT code, 2 runs (128 atoms): 17 to 18 s each on one H200.", "RPBE stresses of the perfect crystal, for its lattice, in the DFT code (1 atoms): 5 s on 16 vCPUs (AMD EPYC).", "RPBE single point, with a search for lower electronic states, in the DFT code, 2 runs (128 atoms): 18 s each on one H200.", "r²SCAN relaxation, 15 runs (144 to 145 atoms): 336 to 737 s each on 16 vCPUs (AMD EPYC, AMD EPYC 9755, Intel Xeon, Intel Xeon 6975P-C, Intel Xeon Platinum 8488C).", "PBEsol single point, with a search for lower electronic states, in the DFT code, 5 runs (144 to 145 atoms): 30 to 54 s each on one H100.", "RPBE single point, with a search for lower electronic states, in the DFT code, 5 runs (144 to 145 atoms): 29 to 50 s each on one H100.", "r²SCAN relaxation, 8 runs (144 to 145 atoms): 22 to 42 s each on one H100.", "r²SCAN single point, with a search for lower electronic states, in the DFT code, 4 runs (144 to 145 atoms): 107 to 121 s each on one H100."]}